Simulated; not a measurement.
{"material": "perovskite BaTiO₃ with 2 Zr for Ti in 8 formula units, with its cations in a quasi-random order, stress-free", "wanted": "its energy against competing phases", "series": ["perovskite ATiO₃ with 2 Zr for Ti in 8 formula units, with its cations in a quasi-random order, stress-free: A changes", "perovskite BaTiO₃ with n times 1 Zr for Ti, with its cations in a quasi-random order, stress-free: the share changes", "perovskite BaTiO₃ with 2 M for Ti in 8 formula units, with its cations in a quasi-random order, stress-free: M changes"], "method": "Plane-wave PAW DFT in VASP 6.6.1 (a patched build, r10), at 0 K and without spin, in a neutral periodic cell, Ba₈Ti₆Zr₂O₂₄. It has a cutoff of 600 eV, mostly the GW potentials, a correction for Pulay stress, and 8 k-points, moved a quarter of a step off Γ. Its cations' order is the one in that cell whose pair correlations are nearest to a random alloy's. The learned potential PET-MAD searched for distortions from 34 shaken starts, and PBEsol relaxed its lowest 3 minima and went on from the lowest. As the cell repeats, its added Zr atoms form endless rows of sites under 4 Å apart. Each functional relaxed the atoms and the lattice itself, and went on downhill wherever a vibration at Γ was unstable, alone or with a strain, whose stiffness was taken from the learned potential. So only distortions with this cell's period were tried. Each other phase has its own search and relaxations, in a cell and on a k-mesh of its own. HSE06's energies are for the r²SCAN+rVV10 structures, as PBEsol's on a fine k-mesh plus the hybrid's change from it on a coarse one.", "definitions": "A formula unit is that of the undoped host, BaTiO₃, with its share of any added or missing atoms. Energies have no zero-point or thermal part, and no surfaces. A cell's framework is the bonds of the cations on Ti's sites, up to 1.3 times each one's mean length. The cell counts as its phase while it keeps most of the ideal framework's bonds, gains few others, and keeps roughly its shape, so it may be tilted, distorted, or rebuilt around a dopant. Coordinations are Hoppe's effective ones. Other compounds of these elements, which weren't tried, may lie lower.", "known_errors": ["These energies have no check against measurements for such oxides.", "In four cases, finer k-meshes moved these energies by up to 1.5 meV per formula unit (6% of that difference), and HSE06's by up to 4 meV (1% of that one).", "A doped cell is one arrangement, and not an average over them. So the arrangement, and the cell's shape, can decide the sign of a change, and of a trend with the share.", "The learned potential slightly favours polar forms. Of the first 135 cells that were searched again from another seed, two ended lower, by 1 and 4 meV per formula unit. "], "a_formula_unit_could_split_into": {"perovskite BaTiO₃": 0.75, "perovskite BaZrO₃": 0.25}, "its energy over the compounds into which it could split, in meV per formula unit": {"r²SCAN+rVV10": 17.6, "PBEsol": 21.0, "LDA": 34.0, "HSE06": 7.2, "methods_agree_on_the_sign": "yes"}, "each_phase_in_r²SCAN+rVV10": {"perovskite": {"space_group": "Cm", "a_b_c_A": [4.035, 4.035, 4.12], "volume_per_formula_unit_A3": 67.07, "mean_bond_A_and_coordination": {"Ba": [2.867, 11.8], "Zr": [2.085, 6.0], "Ti": [1.931, 4.8]}, "framework's_bonds": {"ideal": 48, "lost": 0, "new": 0}, "largest_shift_from_an_ideal_site_A": 0.22, "HSE06_gap_eV": 3.97}, "perovskite BaTiO₃": {"space_group": "R3m", "a_b_c_A": [4.005, 4.005, 4.007], "volume_per_formula_unit_A3": 64.27, "mean_bond_A_and_coordination": {"Ba": [2.829, 11.9], "Ti": [1.952, 5.1]}, "framework's_bonds": {"ideal": 24, "lost": 0, "new": 0}, "largest_shift_from_an_ideal_site_A": 0.19, "HSE06_gap_eV": 3.87}, "perovskite BaZrO₃": {"space_group": "I4/mcm", "a_b_c_A": [4.192, 4.197, 4.192], "volume_per_formula_unit_A3": 73.77, "mean_bond_A_and_coordination": {"Ba": [2.96, 11.9], "Zr": [2.098, 6.0]}, "framework's_bonds": {"ideal": 24, "lost": 0, "new": 0}, "largest_shift_from_an_ideal_site_A": 0.1, "HSE06_gap_eV": 4.75}}, "run_times": ["a search with the learned potential PET-MAD, 3 runs (20 to 40 atoms): 70 to 152 s each on 16 vCPUs (AMD EPYC, Intel Xeon).", "PBEsol relaxation in VASP, 4 runs (40 atoms): 266 to 669 s each on 32 vCPUs (AMD EPYC, Intel Xeon).", "PBEsol forces on displaced atoms in VASP, 4 runs (40 atoms): 1,475 to 2,462 s each on 32 vCPUs (AMD EPYC, Intel Xeon).", "r²SCAN+rVV10 relaxation in VASP (40 atoms): 1,466 s on 32 vCPUs (AMD EPYC).", "PBEsol permittivity and Born charges by perturbation theory in VASP, 2 runs (40 atoms): 1,878 to 2,524 s each on 32 vCPUs (AMD EPYC).", "r²SCAN+rVV10 forces on displaced atoms in VASP, 4 runs (40 atoms): 736 to 1,497 s each on 32 vCPUs (AMD EPYC, Intel Xeon).", "r²SCAN+rVV10 relaxation under constant forces in VASP, 2 runs (40 atoms): 1,794 to 1,987 s each on 32 vCPUs (AMD EPYC).", "r²SCAN+rVV10 levels on a fine mesh in VASP (40 atoms): 849 s on 32 vCPUs (AMD EPYC).", "PBEsol relaxation under constant forces in VASP, 2 runs (40 atoms): 435 to 444 s each on 32 vCPUs (AMD EPYC).", "PBEsol levels on a fine mesh in VASP, 2 runs (40 atoms): 580 to 834 s each on 32 vCPUs (AMD EPYC).", "LDA relaxation in VASP (40 atoms): 477 s on 32 vCPUs (AMD EPYC).", "LDA forces on displaced atoms in VASP, 2 runs (40 atoms): 770 to 1,706 s each on 32 vCPUs (AMD EPYC).", "LDA permittivity and Born charges by perturbation theory in VASP (40 atoms): 1,822 s on 32 vCPUs (AMD EPYC).", "LDA relaxation under constant forces in VASP, 3 runs (40 atoms): 322 to 1,268 s each on 32 vCPUs (AMD EPYC).", "LDA levels on a fine mesh in VASP (40 atoms): 662 s on 32 vCPUs (AMD EPYC).", "HSE06 single point in VASP, 3 runs (20 to 40 atoms): 317 to 1,316 s each on 32 vCPUs (AMD EPYC).", "dielectric-dependent hybrid single point in VASP (40 atoms): 1,030 s on 32 vCPUs (AMD EPYC).", "PBEsol relaxation in VASP, 8 runs (20 atoms): 161 to 1,376 s each on 16 vCPUs (AMD EPYC, Intel Xeon).", "PBEsol forces on displaced atoms in VASP, 3 runs (20 atoms): 767 to 1,087 s each on 16 vCPUs (AMD EPYC).", "r²SCAN+rVV10 relaxation in VASP, 3 runs (20 atoms): 628 to 1,271 s each on 16 vCPUs (AMD EPYC, Intel Xeon).", "PBEsol permittivity and Born charges by perturbation theory in VASP, 2 runs (20 atoms): 784 to 1,120 s each on 16 vCPUs (AMD EPYC, Intel Xeon).", "r²SCAN+rVV10 forces on displaced atoms in VASP, 4 runs (20 atoms): 716 to 1,099 s each on 16 vCPUs (AMD EPYC).", "LDA relaxation in VASP, 2 runs (20 atoms): 174 to 296 s each on 16 vCPUs (AMD EPYC, Intel Xeon).", "LDA forces on displaced atoms in VASP, 2 runs (20 atoms): 508 to 547 s each on 16 vCPUs (AMD EPYC).", "PBEsol levels on a fine mesh in VASP, 2 runs (20 atoms): 147 to 291 s each on 16 vCPUs (AMD EPYC, Intel Xeon)."]}